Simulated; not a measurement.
{"formula": "LaCm4N5", "space_group": "I4", "property": "Bader charges", "method": {"name": "r²SCAN, with Bader's analysis of the density", "program": "our DFT code", "known_error": "In our tests on over 100 crystals, our DFT code's and VASP's mean charges of an element differed by 0.01 e in the median, and by about 0.3 e at most, in perchlorates, where our DFT code's match a calculation with all the electrons."}, "notes": ["A Bader charge is not an oxidation state: in a salt it's usually smaller, and in an alloy it also counts how the atoms share the space.", "Our own script averages the atoms' charges, and gives any maximum of the density on a bond between two like atoms of a non-metal or metalloid to those atoms.", "Electrons between the atoms, as in an electride, count as an atom's unless the density has a maximum there.", "The values leave out spin–orbit coupling.", "The remaining notes are on the crystal's structure and ground state.", "Nearly all the compounds of Cm from which the hull is built are copies of like elements' compounds, so a missing competing phase is likelier than usual.", "r²SCAN can choose the wrong magnetic order in a metal."], "caution": "The crystal's structure or ground state is in some doubt; see the notes after the results.", "structure": {"cell": {"a": 8.007, "c": 5.173}, "sites": [["La", "2a", 0, 0, 0], ["Cm", "8c", 0.0991, 0.3012, 0.4973], ["N", "2a", 0, 0, 0.5111], ["N", "8c", 0.1025, 0.3075, 0.0333]], "relaxed_in": "r²SCAN", "starting_structure": "a guess, made by putting other elements into another crystal's structure, with its cell estimated from like compounds, by learned potentials and a fit to DFT's volumes"}, "values": {"mean_charges_e": {"La": 1.78, "Cm": 1.75, "N": -1.76}, "mean_basin_volumes_Å3": {"La": 18.9, "Cm": 18.1, "N": 14.9}}, "ground_state": {"method": "r²SCAN", "program": "our DFT code", "energy_above_hull_meV_per_atom": 17, "magnetic_order": "ferromagnetic"}, "notes_on_the_results": {"notes": ["The remaining notes are on the crystal's structure and ground state.", "The ground state's bands, in r²SCAN, touch or overlap only slightly, and that functional can close a real gap."]}, "run_times": {"this_property": ["Our DFT code, r²SCAN single point with Bader charges (10 atoms, 720 k-points, spin-polarised): 53 s on 16 vCPUs (Intel Xeon)."]}}